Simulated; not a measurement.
{"film": "amorphous In–Al–Zn oxide (In:Al:Zn = 3:1:2)", "defect": "an oxygen vacancy", "series": "Oxygen vacancies in amorphous In–Al–Zn oxide (In:Al:Zn = 3:1:2), from site to site", "method": "Plane-wave PAW DFT in our DFT code, at the one k-point (¼, ¼, ¼) and at the film's own fixed lattice. r²SCAN found the structures, with the middle of a smooth cutoff at 330 eV in the searches and then at 540 eV. HSE06, DD-PBE0 and HISS are single points at those structures, at 510 eV. DD-PBE0 has 1/ε∞ = 0.274 of exact exchange, by the film's calculated ε∞, and HISS is a double range-separated hybrid. An even number of electrons was relaxed without spin, and then tested for a lower magnetic state in r²SCAN, but in the hybrids only at saddles with a narrow gap. \"HSE06, relaxed\" is no single point, but has each structure converged again in HSE06. At each charge DFT relaxed starting structures about the site, and for a full shell that stayed there a learned potential proposed more. The lowest form at the site was taken, which needn't be the lowest in the cell. Where hops were searched, it then settled, step by step, into any lower minimum that it reaches with its electrons kept, either over less than 0.2 eV or, if that minimum is no hop away, by a way no higher than its lowest hop. Values are for the settled form unless they say otherwise. A vacancy lies at that O site of the perfect film which is left over when all O are matched to those by the least movement, so it can move while trapped electrons stay on some of the same metals. An ionised one often settles at another site, and its main level then includes that move. Annealing, which wasn't done, would let an ionised one find lower sites and the glass close up further about it, and so raise its levels. Where no other start held two electrons, some moved metals or an O by 1 to 3 Å to make room for them, and how fast such a form arises is unknown. A hop moves an O or H by over 1.5 Å to another site, or changes what an H is bonded to. It keeps any trapped electrons at every minimum and saddle on its way, and in r²SCAN has a barrier back of at least 0.15 eV. Its barrier is r²SCAN's highest saddle over the start, with no zero-point energy or correction for images. Where it has several, those within 0.1 eV of that one were tested too, and some lower ones, as where its prefactor is large. Its rate adds the waiting time over any of them that lengthens the wait by a quarter or more in some method. An untested one may still be the slowest. A rate is along that one way, and counts no time in any minimum but the start. A hop's end may fall further. A single hop may be undone, so these aren't the activation energies of diffusion. Climbing-image nudged elastic bands (NEBs) ran towards the likeliest neighbouring minima. A saddle was sought at each hump, and any that converged was relaxed down both sides, until saddles, or NEBs with no hump, joined the two ends, or a few rounds had run. The lowest hops found are given, with each sort of end in turn. Rates are from harmonic transition-state theory with quantum modes and no thermal expansion, times Skodje and Truhlar's tunnelling factor for a parabolic barrier. A prefactor is one saddle's rate divided by exp(−barrier/kT), so it includes the zero-point energy, which the barrier leaves out. Every method's rate has r²SCAN's prefactor, in which any other mode within 15 cm⁻¹ of zero counts as 15. The modes are the whole cell's, at the lower cutoff. Structures and charges are r²SCAN's. A metal counts as bonded to O and to H within 2.65 and 2.45 Å for In, 2.35 and 2.2 Å for Al and 2.5 and 2.25 Å for Zn. A bond to O is broken or made if it passes that by 0.15 Å on both sides. Coordinates are in Å from the O, the vacant site, the H or the middle of two H.", "film's_making": "The film is modelled by 6 cubic and periodic cells of 154 atoms, with no surface and no hydrogen of their own. They're fully oxidised (In at +3, Al at +3, Zn at +2), so no cation dopes them, and they have no carriers. A learned potential cooled each from a melt, at 30 K/ps from 1,900 to 700 K, at no pressure. Its cations began mixed at random, and cells so small can't show whether they would separate. r²SCAN relaxed the cells to zero pressure, though a cube keeps a shear stress, mostly of 1 to 2 GPa, and aged them: it put a vacancy (neutral, and +2) or a proton at each O, or a hydride beside each metal atom, relaxed, undid that and relaxed again, and kept forms that were over 0.04 eV lower with no O–O or metal–metal bond. A wider search can still find lower ones. A sputtered or ALD film isn't made so, and its structure may differ.", "known_errors": "A random sample of defects was repeated, across some tens of amorphous oxides of In or Sn with various other cations. At the same structures, 55 r²SCAN barriers differed in VASP by 0.04 eV (root mean square; 5% of their mean). Against the RPA at the same structures, 227 barriers differed by 14% of their mean in r²SCAN, 8% in HSE06, 7% in DD-PBE0 and 18% in HISS (root mean squares). On average r²SCAN's were 7% lower, and HISS's 7% higher. The following tests are of the same methods in amorphous In–Ga–Zn oxides, and not in this film. At 34 sites r²SCAN's search was repeated with twice the effort and another seed. Of their 50 lowest barriers, 37 stayed within 0.05 eV. The rest moved by a median of 24%, and three several-fold, mostly as the defect began in another form. At the full cutoff and with opposite finite differences, 12 hops' r²SCAN prefactors moved by 0.08 of a decade (root mean square; 20%), but the harmonic approximation itself wasn't tested. Converged again in cells eight times as large, in r²SCAN at the lower cutoff, 61 barriers moved by 0.10 eV (root mean square; 12% of their mean), and most where the defect rearranges the film widely. Nine more had saddles whose filled level lay over r²SCAN's conduction edge or within 0.3 eV of it, and at least four of those ionised. Even with their electrons kept at the defect, the nine fell by 25% on average (17% in HSE06 at those structures), and two by over 75%. ", "lab_check": "Nothing that this method gives for defects in this film has been checked against measurements. Against six measured amorphous oxides with Sn or Mg, HSE06's gaps were on average 31% too narrow, and HISS's and DD-PBE0's 12 and 15% off (root mean squares). What follows is of the same method in oxides of In, Ga and Zn alone. We found no measured barrier or rate that is known to be this defect's, so these values are unchecked. Models of films' anneals and transistors' drift that were built on like calculations have missed their tests against measurements.", "cell": {"atoms": "In33 Al11 Zn22 O88", "side_Å": 12.48, "film's_density_g/cm³": 5.88}, "site": "cell 1, site 124 (In3Zn), an O that was chosen at random, apart from its cell's others", "charges": [{"charge": "+2", "start": {"vacant_O_site_in_the_perfect_film,_which_isn't_the_chosen_one": {"its_metals_(and_how_many_O_each_has)": "Al at 1.88 Å (5 O), In at 2.11 Å (5 O), In at 2.13 Å (6 O), Zn at 2.14 Å (4 O)", "Bader_charge_e": -1.42, "electron's_potential_energy_over_the_mean_at_O_eV": 0.11}}, "search": "19 relaxations at neighbouring places, 28 NEBs and 31 saddles", "hops": [{"hop": "the vacancy moves", "saddles_on_the_way": 6, "film's_change": {"furthest_move": "O by 2.33 Å", "move_over_0.5_Å": "6 O, 3 Zn and 2 In", "bonds_broken": "4 In–O, 1 Al–O and 5 Zn–O", "bonds_made": "5 In–O, 2 Al–O and 3 Zn–O"}, "saddle": {"its_unstable_mode_moves_most": "O", "moving_O's_metals": "Al at 1.83 Å (5 O), Zn at 1.95 Å (4 O), In at 2.01 Å (5 O)", "atoms_within_3.5_Å_of_the_moving_O_xyz": "O 0.00 0.00 0.00; Al 1.59 0.44 0.80; Zn -0.91 -1.00 1.41; In -0.60 1.36 -1.35; O 0.96 -0.65 2.13; O 1.46 1.94 -0.45; O -1.37 -0.23 -2.45; O 2.80 -0.70 -0.06; O -2.01 0.36 2.38; O -2.12 -2.29 0.53; O -2.56 1.93 -0.66; O 0.50 -3.23 0.65; Al -0.63 -1.72 -2.87", "imaginary_wavenumber_cm⁻¹": 88}, "end": {"metals_about_the_emptied_site": "In2Zn2"}, "end_over_the_start_eV": {"r²SCAN": 0.08, "HSE06": 0.0, "DD-PBE0": -0.01, "HISS": -0.02, "HSE06, relaxed": 0.02}, "barrier_eV": {"r²SCAN": 0.8, "HSE06": 0.76, "DD-PBE0": 0.76, "HISS": 0.8, "HSE06, relaxed": 0.78}, "barrier's_range_across_methods": {"eV": 0.04, "percent_of_their_mean": 5}, "zero-point_change_eV": 0.02, "rates": {"100 °C": {"prefactor_THz": 2.2, "log10_of_the_rate_per_second": {"r²SCAN": 1.6, "HSE06": 2.1, "DD-PBE0": 2.1, "HISS": 1.6, "HSE06, relaxed": 1.9}, "range_in_decades": 0.5}, "250 °C": {"prefactor_THz": 2.5, "log10_of_the_rate_per_second": {"r²SCAN": 4.7, "HSE06": 5.1, "DD-PBE0": 5.1, "HISS": 4.7, "HSE06, relaxed": 4.9}, "range_in_decades": 0.4}, "400 °C": {"prefactor_THz": 2.6, "log10_of_the_rate_per_second": {"r²SCAN": 6.5, "HSE06": 6.8, "DD-PBE0": 6.7, "HISS": 6.5, "HSE06, relaxed": 6.6}, "range_in_decades": 0.3}}}, {"hop": "the vacancy moves", "saddles_on_the_way": 2, "film's_change": {"furthest_move": "O by 1.82 Å", "move_over_0.5_Å": "10 O, 1 Zn, 1 Al and 1 In", "bonds_broken": "7 In–O and 3 Zn–O", "bonds_made": "6 In–O, 1 Al–O and 2 Zn–O"}, "saddle": {"its_unstable_mode_moves_most": "O", "moving_O's_metals": "Al at 1.84 Å (4 O), Zn at 2.03 Å (5 O), In at 2.39 Å (6 O), In at 2.60 Å (6 O)", "atoms_within_3.5_Å_of_the_moving_O_xyz": "O 0.00 0.00 0.00; Al -1.00 -1.54 -0.17; Zn -1.43 1.41 -0.30; In 0.83 1.66 1.51; O -2.45 -0.43 -0.45; In 0.84 0.32 -2.44; O 0.25 -2.67 -0.90; O 2.06 1.52 -1.29; O 2.62 0.16 1.27; O -0.18 3.05 -0.12; O 2.53 -1.00 -1.44; Al 3.04 0.33 -0.43; In 1.56 -1.36 2.36; O 0.69 0.42 3.19; O -1.74 -2.61 1.00", "imaginary_wavenumber_cm⁻¹": 92}, "end": {"metals_about_the_emptied_site": "In2Al"}, "end_over_the_start_eV": {"r²SCAN": 0.36, "HSE06": 0.31, "DD-PBE0": 0.32, "HISS": 0.39, "HSE06, relaxed": 0.32}, "barrier_eV": {"r²SCAN": 0.85, "HSE06": 0.86, "DD-PBE0": 0.88, "HISS": 0.96, "HSE06, relaxed": 0.88}, "barrier's_range_across_methods": {"eV": 0.11, "percent_of_their_mean": 12}, "zero-point_change_eV": -0.06, "rates": {"100 °C": {"prefactor_THz": 75.0, "log10_of_the_rate_per_second": {"r²SCAN": 2.4, "HSE06": 2.2, "DD-PBE0": 2.0, "HISS": 0.9, "HSE06, relaxed": 1.9}, "range_in_decades": 1.5}, "250 °C": {"prefactor_THz": 60.0, "log10_of_the_rate_per_second": {"r²SCAN": 5.6, "HSE06": 5.5, "DD-PBE0": 5.3, "HISS": 4.5, "HSE06, relaxed": 5.3}, "range_in_decades": 1.1}, "400 °C": {"prefactor_THz": 55.0, "log10_of_the_rate_per_second": {"r²SCAN": 7.4, "HSE06": 7.3, "DD-PBE0": 7.2, "HISS": 6.5, "HSE06, relaxed": 7.1}, "range_in_decades": 0.8}}}, {"hop": "the vacancy moves", "saddles_on_the_way": 2, "film's_change": {"furthest_move": "O by 2.31 Å", "move_over_0.5_Å": "4 O and 1 Zn", "bonds_broken": "5 In–O", "bonds_made": "3 In–O and 1 Al–O"}, "saddle": {"its_unstable_mode_moves_most": "O", "moving_O's_metals": "Zn at 1.88 Å (4 O), Zn at 1.92 Å (4 O), In at 2.13 Å (5 O)", "atoms_within_3.5_Å_of_the_moving_O_xyz": "O 0.00 0.00 0.00; Zn 0.23 0.38 -1.82; Zn -0.85 0.63 1.61; In 1.26 -1.54 0.77; O 0.06 -0.99 2.48; O 2.19 -1.64 -1.05; O -0.41 -1.55 -2.48; O -1.31 1.42 -2.38; In -1.65 -2.41 -0.99; In -2.66 1.34 -0.79; O 0.00 2.23 2.21; O -2.81 0.66 1.27; O -0.07 -3.18 0.39; O 1.92 0.98 -2.49; O -3.05 -0.70 -1.55", "imaginary_wavenumber_cm⁻¹": 86}, "end": {"metals_about_the_emptied_site": "In2Zn2"}, "end_over_the_start_eV": {"r²SCAN": 0.62, "HSE06": 0.55, "DD-PBE0": 0.56, "HISS": 0.58, "HSE06, relaxed": 0.57}, "barrier_eV": {"r²SCAN": 1.11, "HSE06": 1.03, "DD-PBE0": 1.03, "HISS": 1.01, "HSE06, relaxed": 1.05}, "barrier's_range_across_methods": {"eV": 0.1, "percent_of_their_mean": 9}, "zero-point_change_eV": 0.01, "other_saddles_that_slow_it": [{"over_r²SCAN's_highest_eV": {"r²SCAN": -0.03, "HSE06": 0.01, "DD-PBE0": 0.02, "HISS": 0.06}, "imaginary_wavenumber_cm⁻¹": 117, "zero-point_change_eV": -0.02, "prefactor_THz": {"100 °C": 6.0, "250 °C": 5.7, "400 °C": 5.6}}], "rates": {"100 °C": {"prefactor_THz": 1.9, "log10_of_the_rate_per_second": {"r²SCAN": -2.8, "HSE06": -1.8, "DD-PBE0": -1.8, "HISS": -1.9, "HSE06, relaxed": -2.1}, "range_in_decades": 0.9}, "250 °C": {"prefactor_THz": 2.0, "log10_of_the_rate_per_second": {"r²SCAN": 1.5, "HSE06": 2.2, "DD-PBE0": 2.2, "HISS": 2.2, "HSE06, relaxed": 2.0}, "range_in_decades": 0.7}, "400 °C": {"prefactor_THz": 2.0, "log10_of_the_rate_per_second": {"r²SCAN": 3.9, "HSE06": 4.4, "DD-PBE0": 4.4, "HISS": 4.4, "HSE06, relaxed": 4.3}, "range_in_decades": 0.5}}, "notes": ["Its rates count the other saddle given too, while the barrier and the prefactor beside them are those of r²SCAN's highest alone. A height over it is from single points at both saddles, as the search left them, with spin tested only at a narrow gap. Relaxed HSE06 takes HSE06's."]}, {"hop": "the vacancy moves", "saddles_on_the_way": 2, "film's_change": {"furthest_move": "O by 2.52 Å", "move_over_0.5_Å": "8 O, 1 Zn and 1 In", "bonds_broken": "7 In–O, 1 Al–O and 2 Zn–O", "bonds_made": "5 In–O, 1 Al–O and 3 Zn–O"}, "saddle": {"its_unstable_mode_moves_most": "O", "moving_O's_metals": "In at 2.03 Å (5 O), In at 2.04 Å (5 O)", "atoms_within_3.5_Å_of_the_moving_O_xyz": "O 0.00 0.00 0.00; In -0.21 0.49 1.96; In -0.74 1.09 -1.56; In -2.44 -1.39 0.17; O -2.07 -0.66 -1.82; Zn 2.19 -1.09 -1.49; In 2.23 1.96 0.19; O 0.40 2.89 -0.70; O -1.83 -1.14 2.13; O 1.00 2.32 1.91; O 2.64 0.87 -1.54; O 0.89 -2.34 -2.11; O 0.68 -0.80 3.22", "imaginary_wavenumber_cm⁻¹": 124}, "end": {"metals_about_the_emptied_site": "In3Zn"}, "end_over_the_start_eV": {"r²SCAN": 0.82, "HSE06": 0.78, "DD-PBE0": 0.77, "HISS": 0.74, "HSE06, relaxed": 0.8}, "barrier_eV": {"r²SCAN": 1.21, "HSE06": 1.15, "DD-PBE0": 1.15, "HISS": 1.15, "HSE06, relaxed": 1.18}, "barrier's_range_across_methods": {"eV": 0.06, "percent_of_their_mean": 5}, "zero-point_change_eV": -0.01, "rates": {"100 °C": {"prefactor_THz": 20.0, "log10_of_the_rate_per_second": {"r²SCAN": -3.0, "HSE06": -2.3, "DD-PBE0": -2.2, "HISS": -2.3, "HSE06, relaxed": -2.6}, "range_in_decades": 0.8}, "250 °C": {"prefactor_THz": 21.0, "log10_of_the_rate_per_second": {"r²SCAN": 1.7, "HSE06": 2.2, "DD-PBE0": 2.2, "HISS": 2.2, "HSE06, relaxed": 2.0}, "range_in_decades": 0.5}, "400 °C": {"prefactor_THz": 21.0, "log10_of_the_rate_per_second": {"r²SCAN": 4.3, "HSE06": 4.7, "DD-PBE0": 4.7, "HISS": 4.7, "HSE06, relaxed": 4.5}, "range_in_decades": 0.4}}}]}, {"charge": "0", "start": {"vacant_O_site_in_the_perfect_film": {"its_metals_(and_how_many_O_each_has)": "Zn at 1.97 Å (4 O), In at 2.18 Å (6 O), In at 2.25 Å (6 O), In at 2.25 Å (6 O)", "Bader_charge_e": -1.31, "electron's_potential_energy_over_the_mean_at_O_eV": 0.26}, "trapped_electrons": {"of_the_highest_filled_level": "In with 3 O has 22% (and gains 0.92 e), Zn with 3 O has 12% (and gains 0.26 e)", "closest_of_those_metals": "In–Zn at 2.83 Å, against 4.02 in the perfect film"}}, "search": "13 relaxations at neighbouring places, 11 NEBs and 16 saddles", "ionising": "It can give electrons to the conduction band. In r²SCAN the lowest such way found has its top 0.09 eV over the start. That is only an upper bound, and has no rate, since the band lies well over its true edge at this k-point.", "hops": "None with a converged saddle and its electrons trapped all the way was found within about 3.5 eV, which doesn't show that there is none.", "notes": ["The search went on past any minimum in which its electrons stayed on the same two metals, or in the same lone pair of a Sn, Sb or Ge, and counted that as its own site."]}], "note_on_the_runs": "A run of rough relaxations has up to four, with the time of all and the steps of the longest.", "run_times": ["rough r²SCAN relaxations of a search, in our DFT code, 10 runs (153 atoms): 71 to 733 s each on 4 vCPUs (AMD EPYC, Intel Xeon).", "rough r²SCAN bands, with their saddles and descents, in our DFT code, 39 runs (153 atoms): 243 to 6,585 s each on 4 vCPUs (AMD EPYC, Intel Xeon).", "r²SCAN saddle search and single point, in our DFT code, 5 runs (153 atoms): 165 to 287 s each on 8 vCPUs (AMD EPYC, AMD EPYC 9755).", "single points in HSE06, DD-PBE0, HISS, with the search for lower states, in our DFT code, 4 runs (153 atoms): 36 to 50 s each on one H100.", "HSE06 saddle search and single point, in our DFT code, 3 runs (153 atoms): 25 to 28 s each on one H100.", "r²SCAN relaxation and single point, in our DFT code, 4 runs (153 atoms): 123 to 204 s each on 8 vCPUs (AMD EPYC).", "HSE06 relaxation and single point, in our DFT code, 2 runs (153 atoms): 20 to 22 s each on one H100.", "the whole cell's rough r²SCAN force constants, by finite differences, in our DFT code, 6 runs (153 atoms): 143 to 180 s each on one H100.", "single points in HSE06, DD-PBE0, HISS, with the search for lower states, in our DFT code, 4 runs (153 atoms): 965 to 2,032 s each on 16 vCPUs (Intel Xeon).", "HSE06 saddle search and single point, in our DFT code (153 atoms): 1,076 s on 16 vCPUs (Intel Xeon).", "HSE06 relaxation and single point, in our DFT code, 2 runs (153 atoms): 575 to 914 s each on 16 vCPUs (Intel Xeon).", "single points in r²SCAN, HSE06, DD-PBE0, HISS, with the search for lower states, in our DFT code, 2 runs (153 atoms): 38 to 50 s each on one H100."]}